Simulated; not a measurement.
{"reaction": "Pt(CH3)(cod)(OH) + H2O → Pt(cod)(OH)2 + CH4", "what": "Protolysis in the gas: the OH of H2O takes the place of CH3 on Pt, and that leaves with its H.", "abbreviations": {"cod": "1,5-cyclooctadiene, C8H12"}, "about": "One reaction of two uncharged molecules in the gas. The first is a precursor for atomic layer or chemical vapour deposition, a fragment of one or the product of its earlier exchanges, and the other a co-reactant, etchant, by-product or radical that it may meet. Such reactions run where doses overlap, and are only analogues of those on a surface. The reaction was listed by rule, so the same pair may react faster in another way, and its molecules may never have been made. Each is taken as a monomer, though some, such as BH3 and many of Al's, dimerise. Formulas show which atoms are joined, and no multiple bonds.", "method": {"program": "PySCF 2.15.1, in Gaussian basis sets with density fitting. Elements beyond Kr have scalar-relativistic core potentials, and lighter ones no relativity.", "search": "The learned potential OrbMol-v2 searched each molecule's shapes, conformers and spins. It sought the path from random guesses with the bonds half made, and by drawing the free molecules together, and followed each saddle down on both sides. Isomers of one complex are taken to interconvert freely.", "structures": "The lowest few forms of each molecule and the lowest path's saddles were relaxed in ωB97X-D3(BJ), in def2-TZVP with def2-SVP on C and H. So were that path's intermediates, and the reactants' complex and the deepest one where the potential binds them by over 34 kJ/mol, in one whole spin. That functional also gave the harmonic vibrations (by finite differences), the dipoles, the Mayer bond orders and the Hirshfeld charges, whose free atoms are spherical, spin-restricted Hartree–Fock ones.", "energies": "Single points on those structures in def2-TZVPD, with no counterpoise correction. ωB97M-V is the main method, and each molecule has the spin that is lowest in it. Open shells are unrestricted, and so is a singlet saddle, pair's complex or molecule with a partly filled d shell, where ωB97X-D3(BJ) finds that lower. Those states were tested for stability only in that functional, from which the others start. The d⁰ molecules of Cr, Ru and Os were tested too, unless a doubt says otherwise, but are taken as open shells only where all four functionals prefer that by 8 kJ/mol or more, since exact exchange favours it. Other singlet molecules are restricted and untested. r²SCAN has no exact exchange, and usually puts barriers too low. Spin–orbit coupling is left out, but for the levels of free O, OH and halogen atoms, which are from separate first-order PBE0 runs in our DFT code.", "thermal_terms": "Ideal gases at 1 bar, of rigid rotors with unscaled harmonic vibrations, each in one conformer. The entropy of modes under about 100 cm⁻¹ is damped by Grimme's formula. All the methods share these terms.", "rates": "Transition-state theory from the free reactants over each saddle, with Eckart's tunnelling. That is in series with their meeting, as hard spheres 5 Å across, and with the products' parting, by detailed balance with such a meeting (or for a single product, with its falling apart at kT/h). They're forward rates, in the limit of high pressure, with any complex in a steady state. An error of 10 kJ/mol changes one eightfold at 300 °C. The shared entropies' error can be tenfold too, and isn't in the spread."}, "known_errors": ["Against measurements on small molecules, ωB97M-V missed three of our five marks. Its reaction enthalpies are off by 7 kJ/mol on average (8%) in 27 cases with no transition metal, which passed, and by 20 (24%) in 14 with one, which missed. Its 16 rates of abstraction are off threefold on average, which passed. Its 12 other rates are off twentyfold, and their changes between like cases by 106%, which missed. The worst are its only two of transition metals: Ti(NMe2)4 with NH3 is ten million times too slow, for no known reason, and Fe(CO)4 with H2, which changes spin, 20,000 times too fast. Its 20 activation energies are off by 7 kJ/mol (42%), which missed. In that order CCSD(T), which lacks that Ti case, is off by 6%, 16%, elevenfold, eightfold and 21%. Four more cases have no calculated rate. Nearly all the rates are of silanes and germanes, and none is of Mo, W, Ru, Rh or Ir, nor of an exchange between centres, a silylation, an addition to an oxo or a transfer of O.", "In 47 random cases with a rate, most of them small, a separate search from other random starts gave one over ten times higher in 1 (2%), by 300,000 times, and over ten times lower in 2.", "DFT refines only the potential's lowest saddle for a stage, unless that fails. "], "molecules": {"Pt(CH3)(cod)(OH)": {"spin": "singlet", "reacting_bonds": ["Pt–C 2.04 Å, order 0.93"], "charges_e": ["Pt +0.43"], "dipole_D": 3.96, "symmetry_number": 1}, "H2O": {"spin": "singlet", "reacting_bonds": ["H–O 0.96 Å, order 1.00"], "dipole_D": 2.05, "symmetry_number": 2}, "Pt(cod)(OH)2": {"spin": "singlet", "reacting_bonds": ["Pt–O 1.97 Å, order 0.82"], "charges_e": ["Pt +0.50"], "dipole_D": 4.2, "symmetry_number": 2}, "CH4": {"spin": "singlet", "reacting_bonds": ["H–C 1.10 Å, order 1.00"], "dipole_D": 0.0, "symmetry_number": 12}}, "reaction_enthalpy_at_298_K_kJ_mol": {"ωB97M-V": -8.1, "PW6B95-D3(BJ)": -13.3, "PBE0-D3(BJ)": -8.4, "r²SCAN-D4": -20.9, "range": "12.8 kJ/mol, 101% of their mean size", "signs": "agree"}, "of_which_zero_point_kJ_mol": 1.7, "reaction_entropy_at_298_K_J_mol_K": -14.9, "ωB97M-V_reaction_free_energy_at_1_bar_kJ_mol": {"100 °C": -2.7, "200 °C": -1.3, "300 °C": 0.1, "400 °C": 1.6}, "paths": [{"whole_spin": "singlet", "tries": 232, "path": "The lowest found. A lower one may exist.", "stages": [{"saddle_between": "the reactants' complex and the products' complex, by descents on the potential, whose saddle is like this one", "imaginary_mode_cm-1": "1436i", "enthalpy_over_the_free_reactants_at_298_K_kJ_mol": {"ωB97M-V": 165.6, "PW6B95-D3(BJ)": 164.9, "PBE0-D3(BJ)": 155.4, "r²SCAN-D4": 142.5, "range": "23.1 kJ/mol, 15% of their mean size", "signs": "agree"}, "of_which_zero_point_kJ_mol": -4.0, "entropy_at_298_K_J_mol_K": -159.6, "parting": ["Pt–C 2.44 Å, order 0.45", "H–O 1.25 Å, order 0.45"], "forming": ["Pt–O 2.26 Å, order 0.37", "H–C 1.39 Å, order 0.47"], "charge_on_the_first_reactants_atoms_e": 0.18, "structure_Å": "Pt 0.00 0.00 0.00; C -1.01 -1.85 -1.22; H -1.56 -1.69 -2.17; H 0.05 -1.97 -1.51; H -1.34 -2.81 -0.78; C 0.70 -1.56 1.32; H 0.04 -2.42 1.14; C 0.18 -0.52 2.10; H -0.86 -0.61 2.42; C 1.05 0.47 2.86; H 0.56 0.70 3.82; H 2.01 -0.01 3.12; C 1.27 1.76 2.07; H 2.20 2.27 2.39; H 0.45 2.46 2.28; C 1.28 1.52 0.57; H 1.03 2.39 -0.04; C 2.01 0.48 -0.10; H 2.26 0.68 -1.14; C 2.92 -0.50 0.64; H 3.77 -0.76 -0.01; H 3.36 -0.02 1.52; C 2.17 -1.79 1.03; H 2.65 -2.29 1.89; H 2.22 -2.50 0.19; O -0.33 1.11 -1.60; H -0.95 0.63 -2.16; O -2.22 -0.15 0.38; H -1.74 -0.98 -0.41; H -2.64 0.57 -0.12"}], "lowest_complexes_found": [{"what": "the reactants' complex", "enthalpy_over_the_free_reactants_at_298_K_kJ_mol": {"ωB97M-V": -39.9, "PW6B95-D3(BJ)": -37.6, "PBE0-D3(BJ)": -39.3, "r²SCAN-D4": -37.7, "range": "2.3 kJ/mol, 6% of their mean size", "signs": "agree"}, "entropy_at_298_K_J_mol_K": -118.7, "parting": ["Pt–C 2.04 Å, order 0.92", "H–O 0.99 Å, order 0.97"], "forming": ["Pt–O 3.94 Å, order 0.00", "H–C 4.47 Å, order 0.00"], "charge_on_the_first_reactants_atoms_e": 0.1}]}], "rates": {"°C": [100, 200, 300, 400], "log10_rate_constant_cm3_per_molecule_and_s": {"ωB97M-V": [-37.2, -32.4, -29.2, -26.9], "PW6B95-D3(BJ)": [-37.1, -32.3, -29.1, -26.8], "PBE0-D3(BJ)": [-35.7, -31.3, -28.3, -26.1], "r²SCAN-D4": [-33.9, -29.9, -27.1, -25.1], "range": [3.3, 2.5, 2.1, 1.8]}, "ωB97M-V_log10_chance_per_collision": [-27.9, -23.2, -20.0, -17.7], "ωB97M-V_limited_at_300_°C_by": "a saddle", "ωB97M-V_tunnelling_factor_at_the_highest_saddle": [5.8, 2.6, 1.8, 1.5]}, "run_times": ["search over shapes, conformers and spins, with the learned potential OrbMol-v2, 2 runs (25 to 27 atoms): 162 to 171 s each on 16 vCPUs (AMD EPYC).", "ωB97X-D3(BJ) relaxations and vibrations, and single points in four functionals, in PySCF, 2 runs (25 to 27 atoms): 3,630 to 4,992 s each on 8 vCPUs (AMD EPYC, Intel Xeon).", "search over shapes, conformers and spins, with the learned potential OrbMol-v2, 2 runs (3 to 5 atoms): 9 to 13 s each on 4 vCPUs (Intel Xeon).", "ωB97X-D3(BJ) relaxations and vibrations, and single points in four functionals, in PySCF, 2 runs (3 to 5 atoms): 15 to 18 s each on 4 vCPUs (AMD EPYC).", "search for a reaction's path, with the learned potential OrbMol-v2, 2 runs (30 atoms): 1,189 to 2,622 s each on 16 vCPUs (AMD EPYC, Intel Xeon).", "ωB97X-D3(BJ) saddle search and vibrations, and single points in four functionals, in PySCF (30 atoms): 2,245 s on 16 vCPUs (AMD EPYC).", "ωB97X-D3(BJ) relaxation of a complex, its vibrations, and single points in four functionals, in PySCF (30 atoms): 4,373 s on 16 vCPUs (Intel Xeon)."]}